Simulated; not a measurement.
{"formula": "Zr6Ru5Al7", "space_group": "P6_3/mcm", "property": "plasma frequency and Fermi velocity", "method": {"name": "r²SCAN", "program": "The DFT code and BoltzTraP2 26.3.1", "known_error": "In our tests on 28 metals, its plasma frequencies missed the measured ones by 13% in the median and were mostly too high, most of all in the magnets Fe and FeSn, at 1.7 and 2.6 times the measured."}, "notes": ["BoltzTraP2 interpolated the bands from 3864 irreducible k-points. The sums over the Fermi surface are at 300 K, without spin–orbit coupling. The plasma frequency is Drude's, unscreened. All electrons are taken to have one mean free path λ, which isn't calculated. Correlations that make electrons heavier are left out."], "values": {"plasma_frequency_eV": 1.59, "rms_fermi_velocity_1e5_m_per_s": 1.54, "resistivity_times_mean_free_path_1e-16_ohm_m2": 33.9, "lowest_plasma_frequency_eV": 1.5, "highest_plasma_frequency_eV": 1.74, "resistivity_times_mean_free_path_along_best_axis_1e-16_ohm_m2": 27.8, "resistivity_times_mean_free_path_along_worst_axis_1e-16_ohm_m2": 38.0}, "structure": {"cell": {"a": 9.171, "c": 8.275}, "sites": [["Zr", "12k", 0.3245, 0, 0.0519], ["Ru", "4d", "1/3", "2/3", 0], ["Ru", "6g", 0.8263, 0, 0.25], ["Al", "2b", 0, 0, 0], ["Al", "12j", 0.1677, 0.6709, 0.25]], "relaxed_in": "r²SCAN", "starting_structure": "a guess, made by putting other elements into another crystal's structure, and relaxing or resizing it with learned potentials"}, "ground_state": {"method": "r²SCAN", "program": "dft", "energy_above_hull_meV_per_atom": 0, "magnetic_order": "none"}, "notes_on_the_results": {"notes": ["The plasma frequency is 1.50 eV in the ab plane and 1.74 along c, with a root mean square of 1.59. On their own k-mesh, these sums have 0.68 states per eV and atom at the Fermi level.", "The resistivity times λ is 38.0 × 10⁻¹⁶ Ω m² in the ab plane and 27.8 along c, with a harmonic mean of 33.9."]}, "run_times": {"this_property": ["r²SCAN single point with band energies, 22 runs (36 atoms, 5×5×5 k-mesh): from 10 s (bands at 20 k-points) to 4.0 min (bands at 320 k-points) on 16 vCPUs, summing to 42 min.", "BoltzTraP2, band interpolation and Boltzmann transport, 6 runs (36 atoms): from 4 s (15 bands, 20 irreducible k-points) to 22 s (15 bands, 1,445 irreducible k-points) on 4 vCPUs (AMD EPYC), summing to 49 s.", "BoltzTraP2, band interpolation and Boltzmann transport (36 atoms, 15 bands, 3,864 irreducible k-points): 1.7 min on 32 vCPUs (Intel Xeon).", "Together these used 12 vCPU-hours."]}}